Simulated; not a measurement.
{"property": "how strain changes a point defect's energies", "host": "θ-Al2O3", "formula": "Al2O3", "defect": "N on a site of O paired with a vacancy of O", "symbol": "N_O–v_O", "method": "Plane-wave PAW DFT, in a supercell of 190 sites with one k-point away from Γ, Gaussian smearing of 0.01 eV and no symmetry, at 0 K and without vibrations, dispersion or spin–orbit coupling. Each charge starts from its own lowest site, structure and spin, which a search of many sites, rebonded shapes and random moves had found in r²SCAN and HSE06, without strain and with an older build. HSE06 relaxed the atoms to 0.005 eV/Å without strain, and to 0.01 at each strain of the series. DD-r²SCAN and r²SCAN each moved the atoms again, without strain. Each method has its own lattice and elastic constants, and its cutoff's middle is 510 eV in HSE06, 570 eV in DD-r²SCAN and 570 eV in r²SCAN. DD-r²SCAN is a dielectric-dependent global hybrid on r²SCAN, whose 33.2% of exact exchange is the inverse of r²SCAN's optical permittivity. Each relaxed cell was searched for lower electronic states. A strained one starts from the unstrained structure and magnetic order, so another form may come lower under strain. Dipoles come from the stress less the perfect supercell's, averaged over the defect's own symmetry. Charged formation energies have Kumagai and Oba's correction, with r²SCAN's static permittivity and its slope in the strain. Their dipoles take the band edge's own slope, in place of the program's estimated offset.", "known_error": "Against measurements, and as a share of their mean size, HSE06 missed the volumes of 12 dopants in Si, Ge, GaAs and diamond by 20% on average, the pressure shifts of 16 levels in Si, Ge, GaAs and InP by 19%, and the traceless dipoles of 6 defects in Si and diamond by 26%, with every clear sign right. Most of those levels' shifts are largely the band's own. No other host was checked, and so no oxide or nitride.", "definitions": "Strain and stress are positive in tension. The conventional cell's a lies along x and its b in the plane of x and y, and tensors are listed as xx, yy, zz, yz, xz and xy. The elastic dipole is minus the formation energy's slope in the strain, with the atoms' chemical potentials fixed. The relaxation volume is that energy's slope in the pressure, where 1 Å³ is 6.24 meV/GPa. It's the crystal's change of volume at a fixed number of sites. An atom's listed neighbours are only its nearest, and may leave out bonds that are over about a tenth longer. So these volumes and the series leave out the new site that a vacancy's atom may take elsewhere, which its formation volume and enthalpy would include. A charged defect's values depend on where its electrons go, and have the Fermi level tied to the valence band's top unless they name the conduction band. Where a strain splits either edge, dipoles and slopes take its mean, while the series takes the highest valence state and the lowest conduction one. Under biaxial strain the crystal is a film on the named plane with a free face, and under uniaxial stress a bar along the named direction with free sides, both by linear elasticity. The values hold only for the printed form and its copies under the host's symmetry. Any form on an unlike site or along an unlike bond wasn't strained, though it can lie close in energy and have slopes of the other sign.", "notes": ["By the search it can also take the charge +2 and +3, at which it wasn't strained."], "host_crystal": {"space_group": "C2/m", "a_b_c_Å": {"HSE06": [11.802, 2.908, 5.615], "DD-r²SCAN": [11.706, 2.886, 5.578], "r²SCAN": [11.809, 2.91, 5.621]}, "β_in_HSE06_degrees": 104.1, "volume_per_atom_Å3": {"HSE06": 9.35, "DD-r²SCAN": 9.14, "r²SCAN": 9.37}, "bulk_modulus_GPa": {"HSE06": 203, "DD-r²SCAN": 219, "r²SCAN": 203}, "elastic_constants_in_HSE06_GPa": {"C11": 295, "C12": 123, "C13": 148, "C15": -30, "C22": 427, "C23": 72, "C25": 16, "C33": 443, "C35": 16, "C44": 81, "C46": 23, "C55": 112, "C66": 132}, "band_gap_eV": {"HSE06": 6.6, "DD-r²SCAN": 8.9, "r²SCAN": 5.57}, "gap_under_pressure_meV_per_GPa": {"HSE06": 45.4, "DD-r²SCAN": 45.2, "r²SCAN": 44.9}, "dipole_to_add_per_unit_charge_for_the_conduction_band_in_HSE06_eV": [8.7, 9.1, 10.5, 0.0, -1.7, 0.0]}, "states": [{"charge": 1, "net_spin_μB": 0, "structure_in_HSE06": {"point_group_within_0.1_Å": "m", "in_words": "One N has 4 Al at 1.85 to 1.93 Å, and lies 0.16 Å from a site of O, which in the perfect crystal has 4 neighbours at a mean 1.93 Å. One Al lies between the sites, with 3 O at 1.74 to 1.76 Å and 1 Al at 2.52 Å. A site of Al, which in the perfect crystal has 4 neighbours at a mean 1.76 Å, is empty, with 3 O at 1.74 to 1.87 Å from its middle. A site of O, which in the perfect crystal has 3 neighbours at a mean 1.83 Å, is empty, with 2 Al at 2.14 Å from its middle.", "nearest_atoms_Å": ["N 0.04 0.00 -2.88", "Al 0.42 0.01 2.28", "O 0.94 1.43 1.41", "O 0.95 -1.42 1.42", "O -1.32 0.00 2.51", "Al 1.31 0.00 -4.22", "Al -0.04 -1.60 -1.91", "Al -0.03 1.60 -1.91", "Al -1.75 -0.01 -3.63", "Al 1.47 -0.01 4.56"]}, "Bader_charges_and_volumes_in_HSE06": "N -2.42 e and 16.8 Å³; Al +2.58 e and 3.3 Å³; the perfect host's Al +2.58 e and 3.3 Å³; the perfect host's O -1.72 e and 13.4 Å³", "elastic_dipole_eV": {"HSE06": [3.6, 0.9, 9.2, 0.0, -0.3, 0.0], "DD-r²SCAN": [3.6, 1.2, 9.5, 0.0, -0.2, 0.0], "r²SCAN": [3.5, 1.2, 9.1, 0.0, -0.4, 0.0]}, "relaxation_volume_Å3": {"HSE06": 3.4, "DD-r²SCAN": 3.2, "r²SCAN": 3.3}, "relaxation_volume_with_the_Fermi_level_at_the_conduction_band_Å3": {"HSE06": 10.6, "DD-r²SCAN": 10.5, "r²SCAN": 10.5}, "slopes_of_the_formation_energy": {"meV_per_%_of_biaxial_strain": {"(0 0 1)": {"HSE06": 2, "DD-r²SCAN": 1, "r²SCAN": 0}}, "meV_per_%_of_strain_under_uniaxial_stress": {"[1 0 0]": {"HSE06": -5, "DD-r²SCAN": -3, "r²SCAN": -3}}}}, {"charge": -1, "net_spin_μB": 0, "structure_in_HSE06": {"point_group_within_0.1_Å": "1", "in_words": "One N has 4 Al at 1.79 to 1.92 Å, and lies on a site of O, which in the perfect crystal has 4 neighbours at a mean 1.93 Å. A site of O, which in the perfect crystal has 3 neighbours at a mean 1.79 Å, is empty, with 2 Al at 1.59 Å and 1 Al at 1.99 Å from its middle.", "nearest_atoms_Å": ["N -0.84 0.71 -0.82", "Al 1.71 0.59 1.09", "Al 1.73 -2.01 1.10", "Al 0.45 0.74 -2.07", "Al -1.11 -0.66 0.45", "Al -2.61 0.75 -1.51", "Al -0.97 2.13 0.46"]}, "elastic_dipole_eV": {"HSE06": [5.0, -2.1, 2.0, 0.4, -0.7, 0.3], "DD-r²SCAN": [5.2, -2.1, 2.5, 0.4, -0.7, 0.3], "r²SCAN": [5.0, -2.0, 2.2, 0.4, -0.6, 0.3]}, "relaxation_volume_Å3": {"HSE06": 1.6, "DD-r²SCAN": 1.6, "r²SCAN": 1.6}, "relaxation_volume_with_the_Fermi_level_at_the_conduction_band_Å3": {"HSE06": -5.7, "DD-r²SCAN": -5.6, "r²SCAN": -5.6}, "slopes_of_the_formation_energy": {"meV_per_%_of_biaxial_strain": {"(0 0 1)": {"HSE06": -17, "DD-r²SCAN": -16, "r²SCAN": -18}}, "meV_per_%_of_strain_under_uniaxial_stress": {"[1 0 0]": {"HSE06": -47, "DD-r²SCAN": -47, "r²SCAN": -47}}}}], "levels": [{"transition": "(+1/-1)", "notes": ["These charges' lowest forms are different centres, on unlike sites, along unlike axes or with their parts exchanged. So this level and its shifts hold only if the defect can move from one to the other."], "above_the_valence_band_eV": {"HSE06": 3.98, "DD-r²SCAN": 5.19, "r²SCAN": 3.11}, "growth_of_its_distance_from_the_valence_band_meV_per_GPa": {"HSE06": -5, "DD-r²SCAN": -5, "r²SCAN": -5}, "growth_of_its_distance_from_the_conduction_band_meV_per_GPa": {"HSE06": 51, "DD-r²SCAN": 50, "r²SCAN": 50}}], "agreement_of_the_methods": "Each of the defect's volumes and slopes has 3 methods. Of the 8 that aren't close to zero, they agree on every sign, and their range is a median 2% of the largest size. They agree on the order of the charges' volumes.", "series_in_HSE06": {"hydrostatic_pressure": {"volume_change_%": [-1.5, 0.0, 1.5], "pressure_GPa": [3.14, 0.0, -2.96], "band_gap_eV": [6.74, 6.601, 6.464], "charge_+1": {"change_in_formation_energy_meV": [58, 0, -67], "the_same_at_the_conduction_band_meV": [197, 0, -203], "mean_distance_from_N_to_its_4_nearest_Al_Å": [1.875, 1.884, 1.894], "mean_distance_from_an_empty_site_of_O_to_its_neighbours_less_any_that_has_left_its_site_Å": [2.125, 2.139, 2.153]}, "charge_-1": {"change_in_formation_energy_meV": [28, 0, -34], "mean_distance_from_N_to_its_4_nearest_Al_Å": [1.866, 1.874, 1.883], "mean_distance_from_an_empty_site_of_O_to_its_neighbours_Å": [1.704, 1.724, 1.743]}, "(+1/-1)_between_different_centres_above_the_valence_band_eV": [3.965, 3.98, 3.996]}, "biaxial_strain_on_(0 0 1)": {"strain_%": [-2.0, -1.0, 0.0, 1.0, 2.0], "stress_GPa": [-8.42, -4.26, 0.0, 4.25, 8.42], "volume_change_per_unit_strain": 1.5, "band_gap_eV": [6.832, 6.719, 6.601, 6.475, 6.341], "rise_of_the_valence_top_beyond_its_mean_slope_meV": [-4, 0, 0, 0, -1], "charge_+1": {"change_in_formation_energy_meV": [-54, -15, 0, -6, -34], "the_same_at_the_conduction_band_meV": [178, 103, 0, -132, -294], "mean_distance_from_N_to_its_4_nearest_Al_Å": [1.863, 1.873, 1.884, 1.896, 1.908], "mean_distance_from_an_empty_site_of_O_to_its_neighbours_less_any_that_has_left_its_site_Å": [2.117, 2.128, 2.139, 2.149, 2.16]}, "charge_-1": {"change_in_formation_energy_meV": [31, 15, 0, -20, -49], "mean_distance_from_N_to_its_4_nearest_Al_Å": [1.859, 1.866, 1.874, 1.882, 1.891], "mean_distance_from_an_empty_site_of_O_to_its_neighbours_Å": [1.682, 1.702, 1.724, 1.747, 1.772]}, "(+1/-1)_between_different_centres_above_the_valence_band_eV": [4.022, 3.995, 3.98, 3.973, 3.972]}, "uniaxial_stress_along_[1 0 0]": {"strain_%": [-1.0, 0.0, 1.0], "stress_GPa": [-2.06, 0.0, 2.1], "volume_change_per_unit_strain": 0.44, "band_gap_eV": [6.627, 6.601, 6.574], "charge_+1": {"change_in_formation_energy_meV": [-2, 0, -9], "the_same_at_the_conduction_band_meV": [24, 0, -36], "mean_distance_from_N_to_its_4_nearest_Al_Å": [1.882, 1.884, 1.887], "mean_distance_from_an_empty_site_of_O_to_its_neighbours_less_any_that_has_left_its_site_Å": [2.143, 2.139, 2.134]}, "charge_-1": {"change_in_formation_energy_meV": [45, 0, -49], "mean_distance_from_N_to_its_4_nearest_Al_Å": [1.872, 1.874, 1.877], "mean_distance_from_an_empty_site_of_O_to_its_neighbours_Å": [1.709, 1.724, 1.739]}, "(+1/-1)_between_different_centres_above_the_valence_band_eV": [4.003, 3.98, 3.96]}}, "run_times": ["HSE06 relaxation and search for lower states of the perfect supercell, in the DFT code (190 atoms): 25 s on one H200.", "HSE06 relaxation and search for lower states, in the DFT code, 2 runs (189 atoms): 27 to 42 s each on one H100.", "HSE06 relaxations and searches for lower states under strain of the perfect supercell, in the DFT code, 3 runs (190 atoms): 43 to 73 s each on one H200.", "HSE06 relaxations and searches for lower states under strain, in the DFT code, 2 runs (189 atoms): 167 to 242 s each on one H100.", "DD-r²SCAN relaxation and search for lower states of the perfect supercell, in the DFT code (190 atoms): 34 s on one H200.", "DD-r²SCAN relaxation and search for lower states, in the DFT code, 2 runs (189 atoms): 36 to 38 s each on one H100.", "r²SCAN relaxation and search for lower states of the perfect supercell, in the DFT code (190 atoms): 121 s on 8 vCPUs (AMD EPYC).", "r²SCAN relaxation and search for lower states, in the DFT code, 2 runs (189 atoms): 387 to 536 s each on 8 vCPUs (Intel Xeon)."]}